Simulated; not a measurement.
{"formula": "Y2AgIn3", "space_group": "P3m1", "property": "Bader charges", "method": {"name": "r²SCAN, with Bader's analysis of the density", "program": "our DFT code", "known_error": "In our tests on over 100 crystals, our DFT code's and VASP's mean charges of an element differed by 0.01 e in the median, and by about 0.3 e at most, in perchlorates, where our DFT code's match a calculation with all the electrons."}, "notes": ["Sites are numbered by element in the order of the structure's list, and are given only where an element's atoms differ by 0.05 e or more.", "A Bader charge is not an oxidation state: in a salt it's usually smaller, and in an alloy it also counts how the atoms share the space.", "Our own script averages the atoms' charges, and gives any maximum of the density on a bond between two like atoms of a non-metal or metalloid to those atoms.", "Electrons between the atoms, as in an electride, count as an atom's unless the density has a maximum there."], "structure": {"cell": {"a": 4.781, "c": 7.524}, "sites": [["Y", "1a", 0, 0, 0], ["Y", "1a", 0, 0, 0.4679], ["Ag", "1b", "1/3", "2/3", 0.1859], ["In", "1b", "1/3", "2/3", 0.7885], ["In", "1c", "2/3", "1/3", 0.256], ["In", "1c", "2/3", "1/3", 0.6756]], "relaxed_in": "r²SCAN", "starting_structure": "a guess, made by putting other elements into another crystal's structure, and relaxing or resizing it with learned potentials"}, "values": {"mean_charges_e": {"Y": 1.58, "Ag": -1.02, "In": -0.72}, "charges_of_unlike_sites_e": {"In1": -0.7, "In2": -0.68, "In3": -0.77}, "mean_basin_volumes_Å3": {"Y": 17.9, "Ag": 26.0, "In": 29.1}}, "ground_state": {"method": "r²SCAN", "program": "our DFT code", "energy_above_hull_meV_per_atom": 0, "magnetic_order": "none"}, "run_times": {"this_property": ["Our DFT code, r²SCAN single point with Bader charges (6 atoms, 756 k-points): 22 s on 4 vCPUs (AMD EPYC)."]}}